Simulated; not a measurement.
{"material": "P-1 Fe₃Al₂Si₃(001) on Cmce LaOS(111)", "family": "junctions of semiconductors and insulators", "design": {"substrate": "LaOS", "film": "Fe3Al2Si3", "fit": 1}, "method": "One abrupt interface between two stoichiometric slabs in vacuum, at 0 K, with the film strained to the substrate. Indices are on the axes of each space group's standard setting. Each crystal was relaxed beforehand in r²SCAN+rVV10 in VASP. The learned potential PET-MAD ranked its faces and endings, and with D3 chose the arrangement, and but for magnetic metals and some other magnets set the film's thinning and inner displacements and each slab's far face, which DFT holds as they are. r²SCAN+rVV10 in our DFT code (PAW, 480 eV, dipole correction) relaxed up to 6 Å on each side of the interface, and the same atoms of each slab alone, for up to three pairs of endings. The values are those of the pair with the highest work of separation less the cost of its two cuts, which is the potential's less what the bare slabs gain in DFT. Band edges are those of the unstrained bulk crystals in HSE06, plus any spin–orbit shift from r²SCAN in VASP, lined up by the atoms' potentials in each slab's middle, and followed to the interface along any field there.", "check_against_measurements": {"summary": "The valence offsets were compared with published measurements on 103 pairs, whatever face was measured, and the conduction offsets on 40, many of them derived from measured gaps. They were 0.91 and 0.93 eV off (root mean square). Half of the valence offsets were within 0.38 eV, but 19 missed by over 1 eV, and the worst by 3.9 eV. Sorted afterwards, those with a face that is said to be made neutral by a partly filled plane, or with a warning of a field, did no better than predicting no change, and those with a gap of over 6 eV were about 1.2 eV off. The work and the dipole are unchecked. About a fifth of the library was added after this comparison: most of its magnets, ordered alloys and semimetals, every crystal of over 24 atoms, and those with Pr, Nd or a noble gas.", "properties": {"valence offset": {"bar": "missed, with a mean error in a change of 0.92 eV, against a bar of 0.35 and 1.76 for predicting no change", "least_change_taken_as_resolved": "0.95 eV"}, "conduction offset": {"bar": "missed, with a mean error in a change of 0.70 eV, against a bar of 0.35 and 1.42 for predicting no change", "least_change_taken_as_resolved": "0.95 eV"}}}, "known_limit": "Our DFT code often warns that a k-mesh, which is shifted off Γ, lacks the crystal's symmetry. For 107 bulk crystals with that warning, the HSE06 gaps were within 0.1 eV of VASP's. Its effect on the slabs is untested.", "warnings": ["Nothing tests how far the two crystals would react in time, or whether this interface could be grown. Other faces, endings or oxygen contents can give very different values."], "caution": "Some of these results are doubtful; see the notes after them.", "substrate": {"formula": "LaOS", "space_group": "Cmce", "lattice_lengths_A": [13.189, 5.927, 5.923], "face": "(111)", "cells_in_the_ending": 1, "outer_planes_before_relaxing": "La₂, O₂S at 0.4 Å, S₂ at 1.4 Å, O₂S at 2.4 Å", "on_the_relaxed_bare_face": "each element's outermost atom lies at a depth of 0.0 Å for S, 0.6 Å for La and 0.8 Å for O", "hse06_gap_eV": 2.51, "r2scan_rvv10_gap_without_spin_orbit_coupling_eV": 1.82, "spin_orbit_coupling_included": true, "bare_ionisation_energy_eV": 3.67, "bare_electron_affinity_eV": 1.16}, "film": {"formula": "Fe3Al2Si3", "space_group": "P-1", "lattice_lengths_A": [4.556, 6.258, 7.379], "face": "(001)", "cells_in_the_ending": 1, "outer_planes_before_relaxing": "Al, Fe at 0.7 Å, Si at 1.1 Å, FeAl at 2.1 Å", "on_the_relaxed_bare_face": "each element's outermost atom lies at a depth of 0.0 Å for Al, 0.4 Å for Fe and 0.8 Å for Si", "note": "The lattice lengths are the unstrained crystal's, and the bare levels the strained film's.", "hse06_gap_eV": 1.0, "r2scan_rvv10_gap_without_spin_orbit_coupling_eV": 0.41, "spin_orbit_coupling_included": false, "bare_ionisation_energy_eV": 4.72, "bare_electron_affinity_eV": 3.71}, "fit": "2 cells of Fe₃Al₂Si₃(001) on 1 of LaOS(111), with [110] along [1-10], in 58.0 Å² and 188 atoms; the film is strained by +3.8% and −0.3% in the plane and −0.8% along its normal", "values": {"valence_offset_eV": 0.04, "conduction_offset_eV": -1.47, "work_of_separation_J_per_m2": 1.93, "shortest_distance_across_A": 1.74, "interface_dipole_eV": 1.08, "alignment": "between types I and II, as the two valence edges are nearly level"}, "standard_errors": {}, "definitions": {"valence_offset_eV": "The film's valence edge less the substrate's.", "conduction_offset_eV": "The film's conduction edge less the substrate's.", "work_of_separation_J_per_m2": "The energy to part the interface into two relaxed slabs, with the film still strained.", "shortest_distance_across_A": "The shortest distance between an atom of the substrate and one of the film.", "interface_dipole_eV": "How far joining raises the film's levels against the substrate's, from where a common vacuum level puts them."}, "search": ["the learned potential PET-MAD, with D3's dispersion, relaxed 32 placings, and has a work of separation of 2.02 J/m² for this one", "LaOS ends, before relaxing and in one cell of its face, in La₂, O₂S at 0.4 Å, S₂ at 1.4 Å, O₂S at 2.4 Å", "Fe₃Al₂Si₃ ends, before relaxing and in one cell of its face, in Al, Fe at 0.7 Å, Si at 1.1 Å, FeAl at 2.1 Å"], "other_endings": [], "bonding": "shortest distance across 1.74 Å (Al–O, the film's atom first); contacts within 1.17 times their covalent radii and 0.7 Å of both atoms' shortest: Al–O 1.7 per nm² at 1.74 Å, Fe–S 5.2 per nm² at 2.10–2.38 Å, Al–S 3.4 per nm² at 2.26–2.33 Å, Si–La 1.7 per nm² at 3.52 Å", "structure": {"cell_A": [[7.23, 0.0, 0.0], [-2.43, 8.019, 0.0], [0.0, 0.0, 61.44]], "symbols": "La La O S O S S O S O La La La La O S O S S O S O La La La La O S O S S O S O La La La La O S O S S O S O La La La La O S O S S O S O La La Al Fe Si Fe Al Si Fe Si Si Fe Si Al Fe Si Fe Al Al Fe Si Fe Al Si Fe Si Si Fe Si Al Fe Si Fe Al Al Fe Si Fe Al Si Fe Si Si Fe Si Al Fe Si Fe Al Al Fe Si Fe Al Si Fe Si Si Fe Si Al Fe Si Fe Al Al Fe Si Fe Al Si Fe Si Si Fe Si Al Fe Si Fe Al Al Fe Si Fe Al Si Fe Si Si Fe Si Al Fe Si Fe Al Al Fe Si Fe Al Si Fe Si Si Fe Si Al Fe Si Fe Al Al Fe Si Fe Al Si Fe Si Si Fe Si Al Fe Si Fe Al", "substrate_atoms": 60, "positions_from_the_learned_potential_A": [[4.3, 5.78, 7.52], [5.53, 1.61, 7.53], [2.69, 7.4, 7.76], [1.04, 0.34, 6.94], [4.1, 3.44, 7.7], [0.32, 3.4, 8.68], [-0.28, 5.41, 8.69], [3.56, 5.48, 9.66], [1.12, 0.36, 9.04], [4.75, 1.43, 9.69], [3.12, 3.15, 9.86], [1.87, 7.13, 9.94], [6.47, 1.98, 11.26], [5.27, 5.97, 11.27], [4.77, 3.67, 11.56], [0.86, 4.64, 11.57], [3.6, 7.65, 11.61], [0.24, 7.75, 12.57], [2.07, 1.73, 12.58], [5.97, 1.84, 13.55], [1.46, 4.83, 13.57], [4.78, 5.81, 13.59], [3.09, 7.51, 13.93], [4.31, 3.5, 13.93], [-0.78, 6.34, 15.21], [0.44, 2.33, 15.21], [7.19, 0.02, 15.55], [3.28, 1.0, 15.57], [6.0, 3.99, 15.59], [2.67, 4.1, 16.57], [2.07, 6.1, 16.57], [-1.26, 6.22, 17.54], [3.89, 1.19, 17.56], [-0.02, 2.17, 17.59], [5.52, 3.87, 17.92], [4.31, 7.88, 17.92], [1.65, 2.69, 19.21], [0.44, 6.7, 19.21], [-0.04, 4.39, 19.54], [3.28, 5.38, 19.56], [1.2, 0.34, 19.58], [5.1, 0.46, 20.56], [4.5, 2.46, 20.56], [1.2, 2.62, 21.51], [3.87, 5.53, 21.6], [-0.0, 6.51, 21.6], [0.67, 0.2, 21.82], [-0.51, 4.19, 21.9], [1.61, 7.1, 23.29], [2.84, 3.06, 23.22], [2.37, 0.78, 23.37], [6.11, 1.44, 23.87], [1.13, 4.67, 23.6], [4.87, 5.35, 24.49], [3.23, 5.82, 26.06], [0.41, 6.86, 25.3], [6.18, 2.35, 27.49], [2.05, 2.67, 25.53], [0.36, 4.69, 25.78], [1.19, 0.38, 25.41], [1.88, 4.8, 54.5], [0.66, 2.8, 54.05], [0.78, 6.89, 53.72], [-0.51, 4.81, 52.99], [1.78, 1.13, 52.87], [1.45, 3.81, 52.18], [1.88, 6.29, 51.72], [-0.68, 6.36, 51.46], [5.71, 4.14, 50.99], [3.17, 4.15, 50.62], [1.14, 2.52, 50.12], [1.01, 5.38, 49.67], [3.14, 1.63, 49.41], [4.12, 3.64, 48.6], [1.77, 3.55, 48.21], [-0.64, 3.86, 48.18], [0.37, 1.65, 47.48], [0.36, 5.96, 47.45], [2.85, 1.87, 47.07], [3.84, 3.88, 46.26], [1.11, 4.12, 46.0], [0.98, 6.95, 45.5], [-1.02, 5.37, 45.04], [1.32, 1.38, 44.67], [2.82, 3.2, 44.25], [0.32, 3.22, 43.89], [0.72, 5.65, 43.43], [5.43, 4.46, 42.92], [2.69, 4.71, 42.66], [1.29, 2.71, 41.85], [1.35, 6.63, 41.47], [3.76, 2.93, 41.44], [-0.06, 4.73, 40.74], [2.37, 1.02, 40.71], [2.42, 4.95, 40.33], [1.02, 2.95, 39.52], [0.68, 7.2, 39.26], [2.99, 2.01, 38.76], [3.39, 4.44, 38.29], [0.89, 4.46, 37.92], [-0.01, 2.27, 37.51], [-0.11, 6.3, 37.14], [5.12, 4.72, 36.68], [2.6, 3.53, 36.18], [-0.13, 3.78, 35.92], [0.87, 5.78, 35.11], [-1.48, 5.7, 34.73], [0.94, 2.0, 34.69], [4.35, 3.8, 34.0], [1.94, 4.1, 33.96], [-0.41, 4.02, 33.58], [0.56, 6.02, 32.77], [2.72, 2.27, 32.51], [2.53, 5.08, 31.99], [0.62, 3.54, 31.56], [5.13, 3.54, 31.23], [-0.46, 5.32, 30.75], [1.84, 1.34, 30.46], [2.29, 3.8, 29.83], [-0.35, 2.53, 29.69], [-0.68, 6.85, 29.18], [5.38, 4.89, 28.47], [3.15, 4.92, 28.0], [2.63, 2.82, 27.17], [6.71, 0.79, 54.5], [3.06, 6.81, 54.05], [5.61, 2.88, 53.72], [4.32, 0.8, 52.99], [4.18, 5.14, 52.87], [3.85, 7.82, 52.18], [-0.52, 2.28, 51.72], [4.15, 2.35, 51.46], [3.31, 0.13, 50.99], [0.77, 0.15, 50.62], [3.54, 6.53, 50.12], [5.84, 1.37, 49.67], [-1.69, 5.64, 49.41], [-0.71, 7.65, 48.6], [4.17, 7.56, 48.21], [1.76, 7.87, 48.18], [2.77, 5.66, 47.48], [5.19, 1.95, 47.45], [5.25, 5.88, 47.07], [-0.99, 7.89, 46.26], [5.94, 0.11, 46.0], [5.81, 2.94, 45.5], [3.81, 1.36, 45.04], [3.72, 5.39, 44.67], [-2.01, 7.21, 44.25], [2.72, 7.23, 43.89], [5.55, 1.64, 43.43], [3.03, 0.45, 42.92], [0.29, 0.7, 42.66], [3.69, 6.72, 41.85], [6.18, 2.62, 41.47], [-1.07, 6.94, 41.44], [4.77, 0.72, 40.74], [4.77, 5.03, 40.71], [0.02, 0.94, 40.33], [3.42, 6.96, 39.52], [5.51, 3.19, 39.26], [5.39, 6.02, 38.76], [0.99, 0.43, 38.29], [5.72, 0.45, 37.92], [2.39, 6.28, 37.51], [4.72, 2.29, 37.14], [2.72, 0.71, 36.68], [-2.23, 7.54, 36.18], [2.27, 7.79, 35.92], [5.7, 1.77, 35.11], [3.35, 1.69, 34.73], [3.34, 6.01, 34.69], [-0.48, 7.8, 34.0], [6.77, 0.09, 33.96], [4.42, 0.01, 33.58], [5.4, 2.02, 32.76], [5.07, 6.28, 32.51], [0.22, 1.14, 32.12], [2.9, 7.5, 31.56], [0.44, 7.51, 31.17], [4.39, 1.3, 30.67], [4.23, 5.37, 30.42], [4.66, 7.86, 30.08], [1.8, 6.42, 29.2], [4.37, 2.86, 29.09], [2.78, 0.73, 28.44], [0.49, 0.97, 28.2], [4.19, 7.01, 27.8]], "relaxed_positions_A": [[4.3, 5.78, 7.52], [5.53, 1.61, 7.53], [2.69, 7.4, 7.76], [1.04, 0.34, 6.94], [4.1, 3.44, 7.7], [0.32, 3.4, 8.68], [-0.28, 5.41, 8.69], [3.56, 5.48, 9.66], [1.12, 0.36, 9.04], [4.75, 1.43, 9.69], [3.12, 3.15, 9.86], [1.87, 7.13, 9.94], [6.47, 1.98, 11.26], [5.27, 5.97, 11.27], [4.77, 3.67, 11.56], [0.86, 4.64, 11.57], [3.6, 7.65, 11.61], [0.24, 7.75, 12.57], [2.07, 1.73, 12.58], [5.97, 1.84, 13.55], [1.46, 4.83, 13.57], [4.78, 5.81, 13.59], [3.09, 7.51, 13.93], [4.31, 3.5, 13.93], [-0.78, 6.34, 15.21], [0.44, 2.33, 15.21], [7.19, 0.02, 15.55], [3.28, 1.0, 15.57], [6.0, 3.99, 15.59], [2.67, 4.1, 16.57], [2.07, 6.1, 16.57], [-1.26, 6.22, 17.54], [3.89, 1.19, 17.56], [-0.02, 2.17, 17.59], [5.52, 3.87, 17.92], [4.31, 7.88, 17.92], [1.65, 2.69, 19.21], [0.44, 6.7, 19.21], [-0.04, 4.39, 19.54], [3.28, 5.38, 19.56], [1.2, 0.34, 19.58], [5.1, 0.46, 20.56], [4.5, 2.46, 20.56], [1.24, 2.6, 21.54], [3.9, 5.54, 21.59], [0.06, 6.54, 21.59], [0.7, 0.21, 21.84], [-0.52, 4.22, 21.89], [1.65, 7.07, 23.29], [2.88, 3.08, 23.24], [2.42, 0.78, 23.43], [6.12, 1.66, 23.96], [1.17, 4.67, 23.59], [5.04, 5.64, 24.2], [2.9, 5.62, 26.37], [0.48, 6.81, 25.37], [6.02, 2.17, 27.75], [2.01, 2.67, 25.66], [0.15, 4.58, 25.6], [1.27, 0.32, 25.4], [1.76, 4.75, 54.74], [0.54, 2.75, 54.3], [0.66, 6.84, 53.97], [-0.62, 4.75, 53.24], [1.66, 1.08, 53.12], [1.33, 3.76, 52.43], [1.76, 6.24, 51.97], [-0.79, 6.3, 51.71], [5.6, 4.09, 51.23], [3.06, 4.1, 50.87], [1.03, 2.47, 50.37], [0.9, 5.33, 49.92], [3.03, 1.58, 49.65], [4.01, 3.59, 48.84], [1.66, 3.5, 48.46], [-0.75, 3.81, 48.43], [0.26, 1.6, 47.73], [0.25, 5.91, 47.7], [2.73, 1.82, 47.32], [3.73, 3.83, 46.51], [0.99, 4.07, 46.25], [0.87, 6.9, 45.75], [-1.13, 5.32, 45.29], [1.2, 1.33, 44.92], [2.71, 3.15, 44.5], [0.21, 3.17, 44.14], [0.61, 5.6, 43.67], [5.32, 4.41, 43.17], [2.58, 4.66, 42.91], [1.18, 2.66, 42.1], [1.23, 6.58, 41.72], [3.65, 2.88, 41.68], [-0.17, 4.68, 40.99], [2.25, 0.97, 40.96], [2.31, 4.9, 40.58], [0.9, 2.9, 39.77], [0.57, 7.15, 39.51], [2.87, 1.96, 39.0], [3.27, 4.39, 38.54], [0.78, 4.41, 38.17], [-0.12, 2.22, 37.76], [-0.22, 6.25, 37.39], [5.01, 4.67, 36.93], [2.49, 3.48, 36.43], [-0.25, 3.73, 36.17], [0.75, 5.73, 35.36], [-1.59, 5.65, 34.98], [0.82, 1.95, 34.94], [4.23, 3.74, 34.25], [1.83, 4.05, 34.21], [-0.52, 3.97, 33.83], [0.47, 5.97, 33.02], [2.59, 2.22, 32.76], [2.42, 5.02, 32.24], [0.47, 3.47, 31.83], [5.14, 3.48, 31.47], [-0.55, 5.3, 31.0], [1.75, 1.31, 30.69], [2.21, 3.7, 30.1], [-0.39, 2.48, 29.9], [-0.73, 6.83, 29.42], [5.28, 4.96, 28.74], [3.03, 4.91, 28.34], [2.62, 2.87, 27.28], [6.59, 0.74, 54.74], [2.94, 6.76, 54.3], [5.49, 2.83, 53.97], [4.21, 0.75, 53.24], [4.06, 5.09, 53.12], [3.73, 7.76, 52.43], [-0.64, 2.23, 51.97], [4.04, 2.29, 51.71], [3.2, 0.08, 51.23], [0.66, 0.09, 50.87], [3.43, 6.48, 50.37], [5.73, 1.32, 49.92], [-1.8, 5.59, 49.65], [-0.82, 7.6, 48.84], [4.06, 7.51, 48.46], [1.65, 7.82, 48.43], [2.66, 5.61, 47.73], [5.08, 1.9, 47.7], [5.13, 5.83, 47.32], [-1.1, 7.84, 46.51], [5.82, 0.06, 46.25], [5.7, 2.89, 45.75], [3.7, 1.31, 45.29], [3.6, 5.34, 44.92], [-2.12, 7.16, 44.5], [2.61, 7.18, 44.14], [5.44, 1.59, 43.67], [2.92, 0.4, 43.17], [0.18, 0.65, 42.91], [3.58, 6.66, 42.1], [6.06, 2.57, 41.72], [-1.18, 6.89, 41.68], [4.66, 0.67, 40.99], [4.65, 4.98, 40.96], [-0.09, 0.89, 40.58], [3.3, 6.91, 39.77], [5.4, 3.14, 39.51], [5.27, 5.97, 39.0], [0.87, 0.38, 38.54], [5.61, 0.4, 38.17], [2.28, 6.23, 37.76], [4.61, 2.24, 37.39], [2.61, 0.66, 36.93], [-2.34, 7.49, 36.43], [2.15, 7.74, 36.17], [5.58, 1.72, 35.36], [3.24, 1.64, 34.98], [3.22, 5.95, 34.94], [-0.6, 7.75, 34.25], [6.66, 0.04, 34.21], [4.31, -0.04, 33.83], [5.29, 1.95, 33.01], [4.96, 6.22, 32.77], [0.06, 1.04, 32.3], [2.8, 7.46, 31.78], [0.33, 7.49, 31.44], [4.25, 1.29, 30.92], [4.16, 5.28, 30.71], [4.54, 7.72, 30.25], [1.86, 6.5, 29.6], [4.37, 2.87, 29.3], [2.63, 0.74, 28.61], [0.3, 0.87, 28.4], [4.04, 6.97, 27.79]], "largest_force_eV_per_A": 0.056}, "notes_on_the_results": {"warnings": ["Alone, the slab of Fe₃Al₂Si₃ has states deep in its gap, as a face that isn't fully reconstructed does. Its bare levels, the dipole and the work may therefore be far from a real surface's, and so may the line-up where the crystals hardly bond.", "The joined cell has next to no gap in r²SCAN, so the offsets depend on how the states there are filled.", "The joined cell has rearranged, moving an atom of S in LaOS by 2.7 Å and an atom of Al in Fe₃Al₂Si₃ by 1.2 Å, and another search could end elsewhere.", "The crystals have begun to react or mix, and the values include that. These atoms have lost at least half of their shortest bonds to their own crystal, and are bonded to the other: 2 S of LaOS (from S to Fe)."]}, "run_times": ["structure search with the learned potential PET-MAD and D3 (188 atoms): 326 s on 16 vCPUs (Intel Xeon).", "r²SCAN+rVV10 potentials and edges of a bulk crystal in our DFT code, 2 runs (12 to 16 atoms): 7 to 8 s each on 16 vCPUs (AMD EPYC).", "HSE06 band edges of a bulk crystal in our DFT code, 2 runs (12 to 16 atoms): 9 to 12 s each on 16 vCPUs (AMD EPYC).", "r²SCAN+rVV10 relaxation of a slab in our DFT code, 3 runs (60 to 188 atoms): 32 to 705 s each on 16 vCPUs (AMD EPYC).", "r²SCAN+rVV10 single point of a slab in our DFT code, 3 runs (60 to 188 atoms): 70 to 408 s each on 16 vCPUs (AMD EPYC)."]}